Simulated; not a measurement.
{"material": "P-3m1 La₂O₃(0001) on Pmn2₁ Ag₃AsS₄(010)", "family": "junctions of semiconductors and insulators", "design": {"substrate": "Ag3AsS4", "film": "La2O3", "fit": 1}, "method": "One abrupt interface between two stoichiometric slabs in vacuum, at 0 K, with the film strained to the substrate. Indices are on the axes of each space group's standard setting. Each crystal was relaxed beforehand in r²SCAN+rVV10 in VASP. The learned potential PET-MAD ranked its faces and endings, and with D3 chose the arrangement, and but for magnetic metals and some other magnets set the film's thinning and inner displacements and each slab's far face, which DFT holds as they are. r²SCAN+rVV10 in our DFT code (PAW, 480 eV, dipole correction) relaxed up to 6 Å on each side of the interface, and the same atoms of each slab alone, for up to three pairs of endings. The values are those of the pair with the highest work of separation less the cost of its two cuts, which is the potential's less what the bare slabs gain in DFT. Band edges are those of the unstrained bulk crystals in HSE06, plus any spin–orbit shift from r²SCAN in VASP, lined up by the atoms' potentials in each slab's middle, and followed to the interface along any field there.", "check_against_measurements": {"summary": "The valence offsets were compared with published measurements on 103 pairs, whatever face was measured, and the conduction offsets on 40, many of them derived from measured gaps. They were 0.91 and 0.93 eV off (root mean square). Half of the valence offsets were within 0.38 eV, but 19 missed by over 1 eV, and the worst by 3.9 eV. Sorted afterwards, those with a face that is said to be made neutral by a partly filled plane, or with a warning of a field, did no better than predicting no change, and those with a gap of over 6 eV were about 1.2 eV off. The work and the dipole are unchecked. About a fifth of the library was added after this comparison: most of its magnets, ordered alloys and semimetals, every crystal of over 24 atoms, and those with Pr, Nd or a noble gas.", "properties": {"valence offset": {"bar": "missed, with a mean error in a change of 0.92 eV, against a bar of 0.35 and 1.76 for predicting no change", "least_change_taken_as_resolved": "0.95 eV"}, "conduction offset": {"bar": "missed, with a mean error in a change of 0.70 eV, against a bar of 0.35 and 1.42 for predicting no change", "least_change_taken_as_resolved": "0.95 eV"}}}, "warnings": ["Nothing tests how far the two crystals would react in time, or whether this interface could be grown. Other faces, endings or oxygen contents can give very different values."], "substrate": {"formula": "Ag3AsS4", "space_group": "Pmn2_1", "lattice_lengths_A": [7.725, 6.966, 6.558], "face": "(010)", "cells_in_the_ending": 1, "outer_planes_before_relaxing": "S₂, Ag₂ at 0.3 Å, AgAsS at 1.2 Å, S at 1.7 Å", "on_the_relaxed_bare_face": "each element's outermost atom lies at a depth of 0.0 Å for S, 1.0 Å for Ag and 1.1 Å for As", "hse06_gap_eV": 1.59, "r2scan_rvv10_gap_without_spin_orbit_coupling_eV": 0.87, "spin_orbit_coupling_included": true, "bare_ionisation_energy_eV": 6.25, "bare_electron_affinity_eV": 4.66}, "film": {"formula": "La2O3", "space_group": "P-3m1", "lattice_lengths_A": [3.924, 3.924, 6.077], "face": "(0001)", "cells_in_the_ending": 1, "outer_planes_before_relaxing": "O, La at 0.7 Å, O at 2.1 Å", "on_the_relaxed_bare_face": "each element's outermost atom lies at a depth of 0.0 Å for O and 0.7 Å for La", "note": "The lattice lengths are the unstrained crystal's, and the bare levels the strained film's.", "hse06_gap_eV": 5.27, "r2scan_rvv10_gap_without_spin_orbit_coupling_eV": 4.18, "spin_orbit_coupling_included": true, "bare_ionisation_energy_eV": 6.65, "bare_electron_affinity_eV": 1.38}, "fit": "4 cells of La₂O₃(0001) on 1 of Ag₃AsS₄(010), with [1-100] along [001], in 50.7 Å² and 124 atoms; the film is strained by −1.6% and −3.5% in the plane and +3.3% along its normal", "values": {"valence_offset_eV": -0.97, "conduction_offset_eV": 2.71, "work_of_separation_J_per_m2": 0.61, "shortest_distance_across_A": 2.31, "interface_dipole_eV": -0.57, "alignment": "straddling (type I), with the lower conduction edge in Ag₃AsS₄ and the higher valence edge in Ag₃AsS₄"}, "standard_errors": {}, "definitions": {"valence_offset_eV": "The film's valence edge less the substrate's.", "conduction_offset_eV": "The film's conduction edge less the substrate's.", "work_of_separation_J_per_m2": "The energy to part the interface into two relaxed slabs, with the film still strained.", "shortest_distance_across_A": "The shortest distance between an atom of the substrate and one of the film.", "interface_dipole_eV": "How far joining raises the film's levels against the substrate's, from where a common vacuum level puts them."}, "search": ["the learned potential PET-MAD, with D3's dispersion, relaxed 32 placings, and has a work of separation of 0.69 J/m² for this one", "Ag₃AsS₄ ends, before relaxing and in one cell of its face, in S₂, Ag₂ at 0.3 Å, AgAsS at 1.2 Å, S at 1.7 Å", "La₂O₃ ends, before relaxing and in one cell of its face, in O, La at 0.7 Å, O at 2.1 Å"], "other_endings": [], "bonding": "shortest distance across 2.31 Å (O–Ag, the film's atom first); contacts within 1.17 times their covalent radii and 0.7 Å of both atoms' shortest: O–Ag 3.9 per nm² at 2.31 Å, La–S 7.9 per nm² at 3.18–3.65 Å", "structure": {"cell_A": [[6.558, 0.0, 0.0], [0.0, 7.725, 0.0], [0.0, 0.0, 60.48]], "symbols": "S S Ag Ag As S Ag S S Ag S As Ag Ag S S S S Ag Ag As S Ag S S Ag S As Ag Ag S S S S Ag Ag As S Ag S S Ag S As Ag Ag S S S S Ag Ag As S Ag S S Ag S As Ag Ag S S O La O La O O La O La O O La O La O O La O La O O La O La O O La O La O O La O La O O La O La O O La O La O O La O La O O La O La O O La O La O", "substrate_atoms": 64, "positions_from_the_learned_potential_A": [[6.11, 2.11, 7.74], [6.11, 5.63, 7.75], [3.9, 1.76, 8.7], [3.9, 5.95, 8.71], [0.22, 3.87, 8.87], [2.41, 3.86, 8.81], [6.39, 0.01, 9.16], [2.48, 0.0, 9.68], [5.9, 3.86, 10.91], [3.29, 3.86, 11.21], [5.66, 7.72, 11.61], [3.47, 7.72, 11.64], [0.34, 2.12, 12.41], [0.34, 5.61, 12.41], [2.79, 1.78, 12.71], [2.79, 5.94, 12.71], [6.07, 2.08, 14.84], [6.07, 5.64, 14.84], [3.62, 1.75, 15.14], [3.62, 5.98, 15.14], [0.19, 3.86, 15.94], [2.37, 3.86, 15.95], [6.53, 0.0, 16.2], [2.55, 0.0, 16.58], [5.83, 3.86, 17.93], [3.25, 3.86, 18.32], [5.65, 0.0, 18.57], [3.47, 0.0, 18.58], [0.34, 2.12, 19.37], [0.34, 5.61, 19.37], [2.79, 1.78, 19.68], [2.79, 5.94, 19.68], [6.07, 2.08, 21.81], [6.07, 5.64, 21.81], [3.62, 1.75, 22.11], [3.62, 5.98, 22.11], [0.19, 3.86, 22.91], [2.37, 3.86, 22.91], [6.53, 0.0, 23.17], [2.55, 0.0, 23.55], [5.83, 3.86, 24.9], [3.25, 3.86, 25.28], [5.65, 0.0, 25.54], [3.47, 0.0, 25.54], [0.34, 2.12, 26.34], [0.34, 5.61, 26.34], [2.79, 1.78, 26.64], [2.79, 5.94, 26.64], [6.07, 2.08, 28.77], [6.07, 5.64, 28.77], [3.6, 1.68, 29.08], [3.6, 6.04, 29.08], [0.18, 3.86, 29.87], [2.38, 3.86, 29.89], [6.48, 7.72, 30.12], [2.54, 7.72, 30.59], [5.72, 3.86, 31.84], [3.01, 3.86, 32.3], [5.75, 7.72, 32.55], [3.55, 7.72, 32.52], [0.4, 2.25, 33.24], [0.41, 5.47, 33.24], [2.89, 1.74, 33.69], [2.9, 5.98, 33.69], [1.19, 0.01, 52.74], [0.11, 1.94, 52.05], [5.55, 0.01, 50.47], [1.14, 0.01, 48.93], [0.08, 1.94, 48.22], [1.14, 0.01, 46.45], [0.07, 1.94, 45.75], [5.52, 0.01, 44.2], [1.13, 0.01, 42.65], [0.06, 1.94, 41.95], [1.19, 0.01, 40.21], [0.08, 1.92, 39.47], [5.89, 0.0, 37.87], [1.05, 0.0, 36.2], [6.53, 1.98, 35.54], [1.19, 3.87, 52.74], [0.11, 5.8, 52.05], [5.55, 3.88, 50.47], [1.14, 3.87, 48.93], [0.08, 5.8, 48.22], [1.14, 3.87, 46.45], [0.07, 5.8, 45.75], [5.52, 3.87, 44.2], [1.13, 3.87, 42.65], [0.06, 5.8, 41.95], [1.09, 3.87, 40.26], [0.09, 5.81, 39.47], [5.47, 3.87, 37.86], [1.13, 3.87, 36.42], [6.54, 5.75, 35.54], [4.47, 1.94, 52.74], [3.39, 3.87, 52.05], [2.27, 1.95, 50.47], [4.42, 1.94, 48.93], [3.35, 3.87, 48.22], [4.42, 1.94, 46.45], [3.35, 3.87, 45.75], [2.24, 1.94, 44.2], [4.41, 1.94, 42.65], [3.34, 3.87, 41.95], [4.39, 1.89, 40.11], [3.28, 3.87, 39.48], [2.09, 2.19, 37.98], [4.41, 2.01, 36.42], [3.31, 3.87, 35.71], [4.47, 5.8, 52.74], [3.39, 0.01, 52.05], [2.27, 5.81, 50.47], [4.42, 5.8, 48.93], [3.35, 0.01, 48.22], [4.42, 5.8, 46.45], [3.35, 0.01, 45.75], [2.24, 5.8, 44.2], [4.41, 5.8, 42.65], [3.34, 0.01, 41.95], [4.39, 5.84, 40.11], [3.31, 0.0, 39.35], [2.09, 5.55, 37.98], [4.41, 5.72, 36.43], [3.31, 0.01, 36.66]], "relaxed_positions_A": [[6.11, 2.11, 7.74], [6.11, 5.63, 7.75], [3.9, 1.76, 8.7], [3.9, 5.95, 8.71], [0.22, 3.87, 8.87], [2.41, 3.86, 8.81], [6.39, 0.01, 9.16], [2.48, 0.0, 9.68], [5.9, 3.86, 10.91], [3.29, 3.86, 11.21], [5.66, 7.72, 11.61], [3.47, 7.72, 11.64], [0.34, 2.12, 12.41], [0.34, 5.61, 12.41], [2.79, 1.78, 12.71], [2.79, 5.94, 12.71], [6.07, 2.08, 14.84], [6.07, 5.64, 14.84], [3.62, 1.75, 15.14], [3.62, 5.98, 15.14], [0.19, 3.86, 15.94], [2.37, 3.86, 15.95], [6.53, 0.0, 16.2], [2.55, 0.0, 16.58], [5.83, 3.86, 17.93], [3.25, 3.86, 18.32], [5.65, 0.0, 18.57], [3.47, 0.0, 18.58], [0.34, 2.12, 19.37], [0.34, 5.61, 19.37], [2.79, 1.78, 19.68], [2.79, 5.94, 19.68], [6.07, 2.08, 21.81], [6.07, 5.64, 21.81], [3.62, 1.75, 22.11], [3.62, 5.98, 22.11], [0.19, 3.86, 22.91], [2.37, 3.86, 22.91], [6.53, 0.0, 23.17], [2.55, 0.0, 23.55], [5.83, 3.86, 24.9], [3.25, 3.86, 25.28], [5.65, 0.0, 25.54], [3.47, 0.0, 25.54], [0.34, 2.12, 26.34], [0.34, 5.61, 26.34], [2.79, 1.78, 26.64], [2.79, 5.94, 26.64], [6.07, 2.08, 28.77], [6.07, 5.64, 28.77], [3.61, 1.71, 29.09], [3.61, 6.01, 29.09], [0.18, 3.86, 29.88], [2.37, 3.86, 29.88], [6.49, 7.72, 30.12], [2.55, 7.72, 30.55], [5.74, 3.86, 31.84], [3.03, 3.86, 32.31], [5.71, 7.73, 32.52], [3.52, 7.73, 32.52], [0.36, 2.24, 33.29], [0.36, 5.48, 33.3], [2.87, 1.76, 33.66], [2.87, 5.97, 33.66], [1.19, 0.0, 52.78], [0.11, 1.94, 52.08], [5.54, 0.01, 50.51], [1.14, 0.0, 48.96], [0.07, 1.94, 48.25], [1.14, 0.0, 46.48], [0.07, 1.94, 45.78], [5.52, 0.0, 44.24], [1.13, 0.0, 42.69], [0.06, 1.94, 41.99], [1.18, 0.0, 40.22], [0.08, 1.92, 39.51], [5.81, 0.0, 37.92], [1.05, 0.0, 36.29], [6.54, 1.97, 35.56], [1.19, 3.87, 52.78], [0.11, 5.8, 52.08], [5.54, 3.87, 50.51], [1.14, 3.87, 48.96], [0.07, 5.8, 48.25], [1.14, 3.87, 46.48], [0.07, 5.8, 45.78], [5.52, 3.87, 44.24], [1.13, 3.87, 42.69], [0.06, 5.8, 41.99], [1.1, 3.87, 40.26], [0.08, 5.81, 39.51], [5.48, 3.87, 37.89], [1.11, 3.86, 36.46], [6.54, 5.76, 35.56], [4.47, 1.94, 52.78], [3.39, 3.87, 52.08], [2.27, 1.94, 50.51], [4.42, 1.93, 48.96], [3.35, 3.87, 48.25], [4.42, 1.94, 46.48], [3.35, 3.87, 45.78], [2.24, 1.94, 44.24], [4.41, 1.94, 42.69], [3.34, 3.87, 41.99], [4.38, 1.9, 40.13], [3.29, 3.87, 39.51], [2.09, 2.12, 37.98], [4.39, 2.0, 36.44], [3.29, 3.87, 35.75], [4.47, 5.8, 52.78], [3.39, 0.0, 52.08], [2.27, 5.81, 50.51], [4.42, 5.8, 48.96], [3.35, 0.01, 48.25], [4.42, 5.8, 46.48], [3.35, 0.0, 45.78], [2.24, 5.8, 44.24], [4.41, 5.8, 42.69], [3.34, 0.0, 41.99], [4.38, 5.83, 40.13], [3.31, 0.0, 39.4], [2.09, 5.61, 37.98], [4.39, 5.73, 36.44], [3.31, 0.0, 36.5]], "largest_force_eV_per_A": 0.075}, "notes_on_the_results": {"warnings": ["In the slab of La₂O₃, the elements' potentials have shifted from the bulk's by amounts that differ by 0.26 eV, and their mean places its edges."]}, "run_times": ["structure search with the learned potential PET-MAD and D3 (124 atoms): 197 s on 16 vCPUs (AMD EPYC).", "r²SCAN+rVV10 potentials and edges of a bulk crystal in our DFT code, 2 runs (5 to 16 atoms): 6 to 13 s each on 16 vCPUs (AMD EPYC).", "HSE06 band edges of a bulk crystal in our DFT code, 2 runs (5 to 16 atoms): 7 to 12 s each on 16 vCPUs (AMD EPYC, Intel Xeon).", "r²SCAN+rVV10 relaxation of a slab in our DFT code, 3 runs (60 to 124 atoms): 27 to 1,198 s each on 16 vCPUs (AMD EPYC, Intel Xeon).", "r²SCAN+rVV10 single point of a slab in our DFT code, 3 runs (60 to 124 atoms): 87 to 341 s each on 16 vCPUs (AMD EPYC, Intel Xeon)."]}